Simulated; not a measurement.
{"series": "Thermal ALD from TiF4 and SiH3N(CH3)2", "what_changes": "the film or its face", "about": "These values are gathered from the members' own records, and the series may have further members that aren't given here. A pair of members is compared in the methods that have both. The methods disagree on it if two put it in opposite orders, each by more than any stated margin, and it's otherwise too close to tell if one is within that margin. Signs are counted likewise. A percentage is null where the mean size is within the margin. Agreement between methods doesn't show that they're right.", "quantities": [{"quantity": "the width of the film's window of self-limited growth up to 400 °C, in K (25 for each temperature in it)", "methods_and_checks": ["Our own mean-field simulations of thermal ALD on one face of the film, every 25 °C from 50 to 650 °C, with rate constants from plane-wave DFT: rev-vdW-DF2's structures and vibrations, and each functional's single points. Doses are 10 Pa of the precursor for 2 s and 100 Pa of each co-reactant for 10 s. optB88-vdW is close kin to rev-vdW-DF2, and RPBE has no dispersion, which can give a molecule a false barrier to landing. The model has only the film's own surface and buries free carbon only where a quantity says so, so it can miss the decomposition that ends a real window. It assumes that by-products never return, so that an uphill cycle can run, that a dose of Si or B limits itself, and that just one layer of a compound film can react in a cycle, and mixes freely. It also assumes that H and a co-reactant's own species don't crowd the precursor's, though in DFT's layers they do. Many windows rest on that, so a note gives rev-vdW-DF2's value with shared crowding where it differs. Each cycle has its own list of steps, whose choice can change a carbon-bearing precursor's growth hundreds of times, and decide whether there is any. A full layer can jam, since a step's products need their whole size in it, which can give a false lack of growth. Growth can be very sensitive to those sizes: making one residue 7% smaller cut one cycle's a hundredfold, and giving fragments that differ only in H their own sizes, in place of one, moved some onsets by over 200 K, in several functionals alike. Growth counts as the film's where it's near its composition, the precursor doesn't go on depositing with its residues, and no one foreign solid stays favoured, with over one atom a nm² of its foreign elements on the face, through all the doses (in unlimited growth, the precursor's) of the last cycle, or of most of the last ones where they swing. One usually is after some dose, so a real film may be impure. Growth doesn't count as self-limited where a longer dose of the precursor, or of a co-reactant with Al or Zn, was found to raise the deposit steeply, to several layers. All four functionals put every checked deposition from a halide, a carbonyl or RuO4 too far uphill, by about half of its enthalpy's mean size, so a lack of growth, or etching, may be false even where they agree. This model missed our pass mark against published processes (70% of each outcome right, and temperatures within 50 K, better than guessing their median and 75% in order). So did an earlier version, whose cases guided its changes. It ran at its own doses, on flat faces, and is fitted to no case, but wasn't built blind to any. Growth counted, self-limited or not, at any temperature that the paper tried, unless one foreign solid stayed favoured. The figures are rev-vdW-DF2's. Its new cases are too few for a pass. Of 6 processes that grew the metal, it grew it in 3, but all of those are just old cases with one more dose. In 6 that grew an oxide or a nitride, it grew no metal, but nothing else either. For 7 precursors, its temperatures of decomposition were a mean 219 K from the published ones (42% of the absolute temperature; +162 K with its sign), or 120 K (23%; +40 K) if their carbon can become graphite, against 85 K for guessing their median. Many of the published ones are only upper bounds, and one is disputed. On the old cases, which are no test of the changes, it grew the metal in 19 of the 24 that did (RPBE in 4, and rev-vdW-DF2 in 2 if every adsorbate crowds every other), and wrongly in 3 of the 11 that didn't. It was off by 78 K (16%; +58 K) in 18 lowest reported temperatures of growth, against 47 K for guessing, and by 267 K (50%; +255 K) in 8 of decomposition, or 126 K (24%; +37 K) with graphite, against 86 K. Temperatures outside 50 to 650 °C count as those ends, and without graphite 9 of the 15 precursors didn't decompose below 650 °C. Most of the processes that grew the metal burn the ligands of Ru, Rh or Ir, and none confirms the model's growth from a chloride, or of a silicide or an aluminide. The model also missed our pass mark on published processes for Co, Cu, Ni, Pt, W and four nitrides, with no silicide or aluminide among them. They were listed beforehand, but the model was then changed after runs on closely related cycles, and a few weren't calculated. In rev-vdW-DF2 it grew the metal in 13 of 15 that did (7 if every adsorbate crowds every other, and 4 in RPBE), though two of those were only a Cu precursor's own decomposition. The count stayed at 13 until more of nitrogen's steps were added, which made it 14, but that came after these results had been seen, so the gain is no test. It grew the metal in just 2 of 12 more that had been set aside as poorer tests. It grew a conducting nitride in 2 of 10 that did, and only from 450 °C. Of 28 that gave an oxide, another nitride or nothing, it wrongly grew the conductor in 11 (4 with that crowding), and nothing in 14. With O₂ or O₃ as the only co-reactant, all 12 processes of Co, Cu, Ni and W really gave oxides, but it gave the metal in 7. It was off by a mean 122 K (23% of the absolute temperature; +89 K with its sign) in 11 lowest reported temperatures of growth, most of all on the nitrides, against 79 K for guessing their median. In 11 temperatures of decomposition, many only bounds and none on Cu or Ni, it was off by 264 K (51%; +264 K), or 135 K (26%; +84 K) with graphite, against 66 K. Those figures count as 650 °C the 2 that didn't grow below that, and the 7 that didn't decompose (1 with graphite)."], "members": [{"member": "C49-TiSi₂(021)", "note": "With shared crowding, 75 K. TiF3 leaves as fast as its vapour pressure in the model allows at 375 to 400 °C in r²SCAN+rVV10; 325 to 350 °C in optB88-vdW. That rate is an upper bound, and the pressure can be several powers of ten off, so any etching, onset or end of growth there is unsure.", "rev-vdW-DF2": 0.0, "r²SCAN+rVV10": 0.0, "optB88-vdW": 0.0, "RPBE": 0.0}, {"member": "C54-TiSi₂(111)", "note": "TiF3 leaves as fast as its vapour pressure in the model allows at 375 to 425 °C in r²SCAN+rVV10; 325 to 350 °C in optB88-vdW. That rate is an upper bound, and the pressure can be several powers of ten off, so any etching, onset or end of growth there is unsure. Near or below the simulated amounts of C* and Si*, DFT's layers rebuild the face or react, so their saturation is unsure, and a real face may go on reacting.", "rev-vdW-DF2": 0.0, "r²SCAN+rVV10": 0.0, "optB88-vdW": 0.0, "RPBE": 0.0}, {"member": "C54-TiSi₂(131)", "note": "With shared crowding, 25 K. TiF3 leaves as fast as its vapour pressure in the model allows at 275 to 300 °C in rev-vdW-DF2; 375 to 475 °C in r²SCAN+rVV10; 325 to 400 °C in optB88-vdW. That rate is an upper bound, and the pressure can be several powers of ten off, so any etching, onset or end of growth there is unsure. Near or below the simulated amounts of Si*, DFT's layers rebuild the face or react, so their saturation is unsure, and a real face may go on reacting.", "rev-vdW-DF2": 0.0, "r²SCAN+rVV10": 0.0, "optB88-vdW": 0.0, "RPBE": 0.0}, {"member": "Ti₅Si₃(0001)", "note": "TiF3 leaves as fast as its vapour pressure in the model allows at 375 to 450 °C in r²SCAN+rVV10; 325 to 375 °C in optB88-vdW. That rate is an upper bound, and the pressure can be several powers of ten off, so any etching, onset or end of growth there is unsure.", "rev-vdW-DF2": 0.0, "r²SCAN+rVV10": 0.0, "optB88-vdW": 0.0, "RPBE": 0.0}], "agreement": {"margin": 25.0, "all methods but RPBE": {"on_each_member's_sign": {"agree": 0, "disagree": 0, "too_close_to_tell": 4}, "on_each_pair's_order": {"agree": 0, "disagree": 0, "too_close_to_tell": 6}}, "all methods": {"on_each_member's_sign": {"agree": 0, "disagree": 0, "too_close_to_tell": 4}, "on_each_pair's_order": {"agree": 0, "disagree": 0, "too_close_to_tell": 6}}, "r²SCAN+rVV10 against rev-vdW-DF2": {"on_each_member's_sign": {"agree": 0, "disagree": 0, "too_close_to_tell": 4}, "on_each_pair's_order": {"agree": 0, "disagree": 0, "too_close_to_tell": 6}, "mean_difference": 0.0, "mean_absolute_difference_as_percent_of_the_mean_size": null, "mean_absolute_difference_in_changes_between_members_as_percent_of_their_mean_size": null}, "optB88-vdW against rev-vdW-DF2": {"on_each_member's_sign": {"agree": 0, "disagree": 0, "too_close_to_tell": 4}, "on_each_pair's_order": {"agree": 0, "disagree": 0, "too_close_to_tell": 6}, "mean_difference": 0.0, "mean_absolute_difference_as_percent_of_the_mean_size": null, "mean_absolute_difference_in_changes_between_members_as_percent_of_their_mean_size": null}, "RPBE against rev-vdW-DF2": {"on_each_member's_sign": {"agree": 0, "disagree": 0, "too_close_to_tell": 4}, "on_each_pair's_order": {"agree": 0, "disagree": 0, "too_close_to_tell": 6}, "mean_difference": 0.0, "mean_absolute_difference_as_percent_of_the_mean_size": null, "mean_absolute_difference_in_changes_between_members_as_percent_of_their_mean_size": null}}}]}